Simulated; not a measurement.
{"reaction": "PtHF5 + AlH3 → PtH2F4 + AlH2F", "what": "Exchange of ligands in the gas: F on Pt changes places with H on the Al of AlH3.", "about": "One reaction of two uncharged molecules in the gas. The first is a precursor for atomic layer or chemical vapour deposition, a fragment of one or the product of its earlier exchanges, and the other a co-reactant, etchant, by-product or radical that it may meet. Such reactions run where doses overlap, and are only analogues of those on a surface. The reaction was listed by rule, so the same pair may react faster in another way, and its molecules may never have been made. Each is taken as a monomer, though some, such as BH3 and many of Al's, dimerise. Formulas show which atoms are joined, and no multiple bonds.", "method": {"program": "PySCF 2.15.1, in Gaussian basis sets with density fitting. Elements beyond Kr have scalar-relativistic core potentials, and lighter ones no relativity.", "search": "The learned potential OrbMol-v2 searched each molecule's shapes, conformers and spins. It sought the path from random guesses with the bonds half made, and by drawing the free molecules together, and followed each saddle down on both sides. Isomers of one complex are taken to interconvert freely.", "structures": "The lowest few forms of each molecule and the lowest path's saddles were relaxed in ωB97X-D3(BJ), in def2-TZVP with def2-SVP on C and H. So were that path's intermediates, and the reactants' complex and the deepest one where the potential binds them by over 34 kJ/mol, in one whole spin. That functional also gave the harmonic vibrations (by finite differences), the dipoles, the Mayer bond orders and the Hirshfeld charges, whose free atoms are spherical, spin-restricted Hartree–Fock ones.", "energies": "Single points on those structures in def2-TZVPD, with no counterpoise correction. ωB97M-V is the main method, and each molecule has the spin that is lowest in it. Open shells are unrestricted, and so is a singlet saddle, pair's complex or molecule with a partly filled d shell, where ωB97X-D3(BJ) finds that lower. Those states were tested for stability only in that functional, from which the others start. The d⁰ molecules of Cr, Ru and Os were tested too, unless a doubt says otherwise, but are taken as open shells only where all four functionals prefer that by 8 kJ/mol or more, since exact exchange favours it. Other singlet molecules are restricted and untested. r²SCAN has no exact exchange, and usually puts barriers too low. Spin–orbit coupling is left out, but for the levels of free O, OH and halogen atoms, which are from separate first-order PBE0 runs in our DFT code.", "CCSD(T)": "On restricted Hartree–Fock orbitals with a frozen core, in def2-TZVPP, plus MP2's change on going to def2-QZVPP. It isn't extrapolated to a complete basis. Transition metals' outer s and p shells, and the d shells of Ga to Br and In to I, are correlated in these valence bases with no counterpoise correction, which overbinds their saddles and complexes (by up to 26 kJ/mol, or 39%, in a few tests in MP2).", "thermal_terms": "Ideal gases at 1 bar, of rigid rotors with unscaled harmonic vibrations, each in one conformer. The entropy of modes under about 100 cm⁻¹ is damped by Grimme's formula. All the methods share these terms.", "rates": "Transition-state theory from the free reactants over each saddle, with Eckart's tunnelling. That is in series with their meeting, as hard spheres 5 Å across, and with the products' parting, by detailed balance with such a meeting (or for a single product, with its falling apart at kT/h). They're forward rates, in the limit of high pressure, with any complex in a steady state. An error of 10 kJ/mol changes one eightfold at 300 °C. The shared entropies' error can be tenfold too, and isn't in the spread."}, "known_errors": ["Against measurements on small molecules, ωB97M-V missed three of our five marks. Its reaction enthalpies are off by 7 kJ/mol on average (8%) in 27 cases with no transition metal, which passed, and by 20 (24%) in 14 with one, which missed. Its 16 rates of abstraction are off threefold on average, which passed. Its 12 other rates are off twentyfold, and their changes between like cases by 106%, which missed. The worst are its only two of transition metals: Ti(NMe2)4 with NH3 is ten million times too slow, for no known reason, and Fe(CO)4 with H2, which changes spin, 20,000 times too fast. Its 20 activation energies are off by 7 kJ/mol (42%), which missed. In that order CCSD(T), which lacks that Ti case, is off by 6%, 16%, elevenfold, eightfold and 21%. Four more cases have no calculated rate. Nearly all the rates are of silanes and germanes, and none is of Mo, W, Ru, Rh or Ir, nor of an exchange between centres, a silylation, an addition to an oxo or a transfer of O.", "In 47 random cases with a rate, most of them small, a separate search from other random starts gave one over ten times higher in 1 (2%), by 300,000 times, and over ten times lower in 2.", "DFT refines only the potential's lowest saddle for a stage, unless that fails. "], "molecules": {"PtHF5": {"spin": "triplet", "other_spins_over_it_kJ_mol": {"singlet, as one determinant that mixes spins (⟨S²⟩ is 1.00 in ωB97M-V), so the pure spin's gap can be twice this": {"ωB97M-V": 7.3, "PW6B95-D3(BJ)": 27.7, "PBE0-D3(BJ)": 31.5, "r²SCAN-D4": 69.2}}, "reacting_bonds": ["Pt–F 1.86 Å, order 0.86"], "charges_e": ["Pt +0.90"], "dipole_D": 2.25, "symmetry_number": 1}, "AlH3": {"spin": "singlet", "reacting_bonds": ["Al–H 1.59 Å, order 0.95"], "charges_e": ["Al +0.49"], "dipole_D": 0.0, "symmetry_number": 6}, "PtH2F4": {"spin": "singlet", "reacting_bonds": ["Pt–H 2.15 Å, order 0.00"], "charges_e": ["Pt +0.69"], "dipole_D": 2.92, "symmetry_number": 1}, "AlH2F": {"spin": "singlet", "reacting_bonds": ["Al–F 1.66 Å, order 1.08"], "charges_e": ["Al +0.61"], "dipole_D": 1.37, "symmetry_number": 2}}, "reaction_enthalpy_at_298_K_kJ_mol": {"ωB97M-V": -679.0, "PW6B95-D3(BJ)": -639.8, "PBE0-D3(BJ)": -619.9, "r²SCAN-D4": -539.6, "CCSD(T)": -700.2, "range": "160.6 kJ/mol, 25% of their mean size", "signs": "agree"}, "of_which_zero_point_kJ_mol": 9.4, "reaction_entropy_at_298_K_J_mol_K": 13.9, "ωB97M-V_reaction_free_energy_at_1_bar_kJ_mol": {"100 °C": -684.3, "200 °C": -685.6, "300 °C": -686.9, "400 °C": -688.1}, "paths": [{"whole_spin": "singlet", "tries": 88, "path": "The lowest found, which DFT didn't confirm whole, so it has no rate. A lower one may exist.", "stages": [{"no_way_in": "The potential has a fall into the products' complex, but in ωB97X-D3(BJ) that starts 263 kJ/mol below the free reactants in their lowest states, so it says nothing of their barrier."}]}, {"whole_spin": "triplet", "tries": 216, "path": "The lowest found. A lower one may exist.", "another_search": "Those tries were in two searches, of which the other found no path.", "lowest_complexes_found": [{"what": "the products' complex", "enthalpy_over_the_free_reactants_at_298_K_kJ_mol": {"signs": "agree"}, "entropy_at_298_K_J_mol_K": -144.0, "parting": ["Pt–F 3.42 Å, order 0.00", "Al–H 2.44 Å, order 0.00"], "forming": ["Pt–H 2.63 Å, order 0.00", "Al–F 1.75 Å, order 0.77"], "other_bonds_between_the_two": ["F–Al 1.74 Å, order 0.84", "F–H 1.30 Å, order 0.30", "F–H 1.04 Å, order 0.67", "F–Al 1.74 Å, order 0.83"], "charge_on_the_first_reactants_atoms_e": -0.56, "spin_on_them": 1.03}, {"what": "the reactants' complex", "enthalpy_over_the_free_reactants_at_298_K_kJ_mol": {"ωB97M-V": -413.6, "PW6B95-D3(BJ)": -400.1, "PBE0-D3(BJ)": -392.4, "r²SCAN-D4": -371.7, "range": "41.9 kJ/mol, 11% of their mean size", "signs": "agree"}, "entropy_at_298_K_J_mol_K": -153.0, "parting": ["Pt–F 2.21 Å, order 0.15", "Al–H 1.67 Å, order 0.70"], "forming": ["Pt–H 3.94 Å, order 0.00", "Al–F 1.76 Å, order 0.76"], "other_bonds_between_the_two": ["F–Al 1.95 Å, order 0.44"], "charge_on_the_first_reactants_atoms_e": -0.12, "spin_on_them": 1.03}]}], "rates": {"whole_spin": "triplet", "no_saddle": "The methods enter only by the reaction's free energy, so their agreement says nothing of the rate's error.", "°C": [100, 200, 300, 400], "log10_rate_constant_cm3_per_molecule_and_s": {"hard spheres": [-9.4, -9.3, -9.3, -9.2]}, "ωB97M-V_log10_chance_per_collision": [0.0, 0.0, 0.0, 0.0], "ωB97M-V_limited_at_300_°C_by": "the reactants' meeting, so this is only a ceiling, and the need to line up can make the real rate far lower"}, "doubts": ["An open 5d shell has strong spin–orbit coupling, which is left out, and can move these energies by tens of kJ/mol.", "Some of these results are doubtful; see the notes after them."], "notes_on_the_results": {"doubts": ["CCSD(T) is unsure for PtHF5, whose T1 diagnostic is 0.069.", "In ωB97X-D3(BJ) PtHF5 has a singlet form at least 264 kJ/mol lower, in which a new F–H bond has formed, so it may not last.", "The rate is the triplet path's, which the products in their lowest spins can reach only by a change of spin. That crossing wasn't calculated, and can make it far slower, unless they can first form in that spin at little cost.", "At 100 °C and 1 bar a complex's free energy in ωB97M-V is 144 kJ/mol under both the free reactants' and the products'. So once collisions have cooled it the pair can be held there, and the products may come far more slowly than this rate, which counts only free reactants."]}, "run_times": ["search over shapes, conformers and spins, with the learned potential OrbMol-v2, 4 runs (4 to 7 atoms): 10 to 32 s each on 4 vCPUs (AMD EPYC, Intel Xeon).", "ωB97X-D3(BJ) relaxations and vibrations, and single points in four functionals, in PySCF, 2 runs (7 atoms): 2,722 to 4,591 s each on 16 vCPUs (AMD EPYC, Intel Xeon).", "ωB97X-D3(BJ) relaxations and vibrations, and single points in four functionals, in PySCF, 2 runs (4 atoms): 15 to 22 s each on 4 vCPUs (AMD EPYC).", "search for a reaction's path, with the learned potential OrbMol-v2, 3 runs (11 atoms): 235 to 591 s each on 16 vCPUs (AMD EPYC).", "ωB97X-D3(BJ) single points along a path, in PySCF, 2 runs (11 atoms): 456 to 899 s each on 8 vCPUs (AMD EPYC).", "ωB97X-D3(BJ) relaxation of a complex, its vibrations, and single points in four functionals, in PySCF, 4 runs (11 atoms): 1,408 to 1,891 s each on 8 vCPUs (AMD EPYC).", "CCSD(T) in a triple-zeta basis, and MP2 in that and a quadruple-zeta one, in PySCF (7 atoms): 5,432 s on 16 vCPUs (AMD EPYC).", "CCSD(T) in a triple-zeta basis, and MP2 in that and a quadruple-zeta one, in PySCF, 2 runs (4 atoms): 7 to 49 s each on 4 vCPUs (AMD EPYC).", "search for forms with the ligands in other places, with the learned potential OrbMol-v2 (7 atoms): 17 s on 4 vCPUs (AMD EPYC).", "CCSD(T) in a triple-zeta basis, and MP2 in that and a quadruple-zeta one, in PySCF (7 atoms): 285 s on 8 vCPUs (AMD EPYC)."]}